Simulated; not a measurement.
{"series": "Adsorption of HBr on bare HfO₂", "what_changes": "its form and face", "about": "These values are gathered from the members' own records, and the series may have further members that aren't given here. A pair of members is compared in the methods that have both. The methods disagree on it if two put it in opposite orders, each by more than any stated margin, and it's otherwise too close to tell if one is within that margin. Signs are counted likewise. A percentage is null where the mean size is within the margin. Agreement between methods doesn't show that they're right.", "quantities": [{"quantity": "adsorption energy, in eV", "methods_and_checks": ["Plane-wave PAW DFT, with one adsorbate in a periodic slab's cell. A learned potential proposed the poses, r²SCAN+rVV10 relaxed the best, and the other functionals took its lowest structure, which they relaxed again on metals and left as it was elsewhere, so another form may be lower in them. Each value is for the lowest structure found in which the adsorbate stays whole, counted from the clean slab and the free adsorbate, and is negative for binding. A member that reacted in every start, or in effect in its lowest structure, is missing. Reactions weren't searched for and no barrier was calculated, so a member with no remark on a lower product may be only metastable too. Members can also differ in their cell, as each one's coverage shows, and unlike surfaces in their slab's thickness and in how fully they're ended."], "members": [{"member": "bare monoclinic HfO₂(-111)", "note": "0.8 per nm²; Br bonded to the surface's Hf at 3.05 Å; the search also met a lower product of a reaction, at -2.30 eV in r²SCAN+rVV10; its class is unchecked against measurements", "r²SCAN+rVV10": -0.5, "rev-vdW-DF2": -0.41, "RPBE-D3": -0.36, "HSE06-D3": -0.53, "ωB97M-V": -0.51}, {"member": "bare amorphous HfO₂", "note": "0.8 per nm²; Br bonded to the surface's Hf at 2.93 Å; the search also met a lower product of a reaction, at -2.77 eV in r²SCAN+rVV10; its class is unchecked against measurements", "r²SCAN+rVV10": -0.61, "rev-vdW-DF2": -0.51, "RPBE-D3": -0.45, "HSE06-D3": -0.65, "ωB97M-V": -0.62}], "agreement": {"margin": 0.05, "all methods": {"on_each_member's_sign": {"agree": 2, "disagree": 0}, "on_each_pair's_order": {"agree": 1, "disagree": 0}}, "rev-vdW-DF2 against r²SCAN+rVV10": {"on_each_member's_sign": {"agree": 2, "disagree": 0}, "on_each_pair's_order": {"agree": 1, "disagree": 0}, "mean_difference": 0.095, "mean_absolute_difference_as_percent_of_the_mean_size": 17.1, "mean_absolute_difference_in_changes_between_members_as_percent_of_their_mean_size": 9.1}, "RPBE-D3 against r²SCAN+rVV10": {"on_each_member's_sign": {"agree": 2, "disagree": 0}, "on_each_pair's_order": {"agree": 1, "disagree": 0}, "mean_difference": 0.15, "mean_absolute_difference_as_percent_of_the_mean_size": 27.0, "mean_absolute_difference_in_changes_between_members_as_percent_of_their_mean_size": 18.2}, "HSE06-D3 against r²SCAN+rVV10": {"on_each_member's_sign": {"agree": 2, "disagree": 0}, "on_each_pair's_order": {"agree": 1, "disagree": 0}, "mean_difference": -0.035, "mean_absolute_difference_as_percent_of_the_mean_size": 6.3, "mean_absolute_difference_in_changes_between_members_as_percent_of_their_mean_size": 9.1}, "ωB97M-V against r²SCAN+rVV10": {"on_each_member's_sign": {"agree": 2, "disagree": 0}, "on_each_pair's_order": {"agree": 1, "disagree": 0}, "mean_difference": -0.01, "mean_absolute_difference_as_percent_of_the_mean_size": 1.8, "mean_absolute_difference_in_changes_between_members_as_percent_of_their_mean_size": 0.0}}}]}